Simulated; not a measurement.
{"formula": "Mg2Pt3Cu", "space_group": "Cmmm", "property": "orbital make-up of the electronic states", "method": {"name": "r²SCAN, with Löwdin's projections of the states", "program": "our DFT code", "known_error": "In our tests on 61 crystals, our DFT code and VASP agreed within 0.05 eV on a centre and 1 point on a share nine times in ten, but another choice of orbitals often changes a share by 10 to 60% of itself, and typically moves a centre by 0.1 eV, or by 0.3 for an early metal's d and 0.7 for a metal's p."}, "notes": ["Our DFT code projects the states on free atoms' orbitals, made orthogonal by Löwdin's method, and our own script averages over energy, so counts and shares are approximate.", "A shell's centre is the mean energy of the middle 80% of its filled states, over all its element's atoms, and its marks are the means around their 10% and 90% points. Its count includes its share of the bonds, so a formally empty shell has one too.", "Energies are from the Fermi level, and states are counted down to −12 eV. A shell may have gaps between its marks, so its centre is a mean and needn't be a level. Weight in a distant band can pull a mark far out, and the centre too.", "Densities of states are of both spins, and are converged to about 5%, except beside narrow peaks and in dips. Those at the Fermi level are averaged over about 0.1 eV, so beside a steep edge they take in its tail.", "These states are calculated without spin–orbit coupling, which would split Pt 5d."], "caution": "Some of these results are doubtful; see the notes after them.", "values": {"filled_shells": {"Pt 5d": {"electrons_per_atom": 9.3, "centre_eV": -3.09, "lower_mark_eV": -5.0, "upper_mark_eV": -1.2}, "Cu 3d": {"electrons_per_atom": 9.8, "centre_eV": -2.42, "lower_mark_eV": -4.1, "upper_mark_eV": -1.2}}, "states_at_the_fermi_level_per_eV_per_atom": 0.28, "mean_states_per_eV_per_atom_in_ranges_from_the_fermi_level": {"−1.5 to 0 eV": 0.81, "−0.3 to 0 eV": 0.31, "0 to 0.3 eV": 0.26, "0 to 1.5 eV": 0.22}, "shares_at_the_fermi_level_percent": {"Pt 5d": 42, "Cu 3d": 8, "the rest": 50}, "states_at_the_fermi_level_per_eV_per_atom_of_its_element": {"Pt 5d": 0.24, "Cu 3d": 0.13}}, "structure": {"cell": {"a": 4.012, "b": 12.144, "c": 3.62}, "sites": [["Mg", "4i", 0, 0.3384, 0], ["Pt", "2c", 0.5, 0, 0.5], ["Pt", "4j", 0, 0.1645, 0.5], ["Cu", "2a", 0, 0, 0]], "relaxed_in": "r²SCAN", "starting_structure": "a guess, made by putting other elements into another crystal's structure, and relaxing or resizing it with learned potentials"}, "ground_state": {"method": "r²SCAN", "program": "our DFT code", "energy_above_hull_meV_per_atom": 0, "magnetic_order": "none"}, "notes_on_the_results": {"notes": ["Within 1.5 eV of the Fermi level the density of states, per eV and atom and averaged over about 0.1 eV, is highest (1.50) at the lower end of that range. Within 1.5 eV of the Fermi level it is lowest (0.19) at +1.45 eV.", "The rest of the states lies in shells that aren't named, such as most elements' outer s, or in no orbital, as between the atoms. At the Fermi level it is so large that the named shells are a poor description. Most metals' empty p shells aren't projected on, so their neighbours' counts and shares take in part of that weight."]}, "run_times": {"this_property": ["Our DFT code, r²SCAN single point with density of states (6 atoms, 810 k-points, 5,202-point k-mesh for the density of states): 22 s on 16 vCPUs (AMD EPYC)."]}}